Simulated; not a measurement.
{"material": "Fd-3m CoAl₂O₄(100) on I4/mmm Ba₂SnO₄(001)", "family": "junctions of semiconductors and insulators", "design": {"substrate": "Ba2SnO4", "film": "CoAl2O4", "fit": 1}, "method": "One abrupt interface between two stoichiometric slabs in vacuum, at 0 K, with the film strained to the substrate. Indices are on the axes of each space group's standard setting. Each crystal was relaxed beforehand in r²SCAN+rVV10 in VASP. The learned potential PET-MAD ranked its faces and endings, and with D3 chose the arrangement, and but for magnetic metals and some other magnets set the film's thinning and inner displacements and each slab's far face, which DFT holds as they are. r²SCAN+rVV10 in our DFT code (PAW, 480 eV, dipole correction) relaxed up to 6 Å on each side of the interface, and the same atoms of each slab alone, for up to three pairs of endings. The values are those of the pair with the highest work of separation less the cost of its two cuts, which is the potential's less what the bare slabs gain in DFT. Band edges are those of the unstrained bulk crystals in HSE06, plus any spin–orbit shift from r²SCAN in VASP, lined up by the atoms' potentials in each slab's middle, and followed to the interface along any field there.", "check_against_measurements": {"summary": "The valence offsets were compared with published measurements on 103 pairs, whatever face was measured, and the conduction offsets on 40, many of them derived from measured gaps. They were 0.91 and 0.93 eV off (root mean square). Half of the valence offsets were within 0.38 eV, but 19 missed by over 1 eV, and the worst by 3.9 eV. Sorted afterwards, those with a face that is said to be made neutral by a partly filled plane, or with a warning of a field, did no better than predicting no change, and those with a gap of over 6 eV were about 1.2 eV off. The work and the dipole are unchecked. About a fifth of the library was added after this comparison: most of its magnets, ordered alloys and semimetals, every crystal of over 24 atoms, and those with Pr, Nd or a noble gas.", "properties": {"valence offset": {"bar": "missed, with a mean error in a change of 0.92 eV, against a bar of 0.35 and 1.76 for predicting no change", "least_change_taken_as_resolved": "0.95 eV"}, "conduction offset": {"bar": "missed, with a mean error in a change of 0.70 eV, against a bar of 0.35 and 1.42 for predicting no change", "least_change_taken_as_resolved": "0.95 eV"}}}, "known_limit": "Our DFT code often warns that a k-mesh, which is shifted off Γ, lacks the crystal's symmetry. For 107 bulk crystals with that warning, the HSE06 gaps were within 0.1 eV of VASP's. Its effect on the slabs is untested.", "warnings": ["HSE06 can miss a magnet's gap by over 1 eV. It makes those of iron(III)'s and chromium(III)'s oxides too wide, and those of manganese(II)'s compounds too narrow.", "Nothing tests how far the two crystals would react in time, or whether this interface could be grown. Other faces, endings or oxygen contents can give very different values."], "caution": "Some of these results are doubtful; see the notes after them.", "substrate": {"formula": "Ba2SnO4", "space_group": "I4/mmm", "lattice_lengths_A": [4.144, 4.144, 13.277], "face": "(001)", "cells_in_the_ending": 1, "outer_planes_before_relaxing": "BaO, SnO₂ at 2.1 Å", "on_the_relaxed_bare_face": "each element's outermost atom lies at a depth of 0.0 Å for O, 0.1 Å for Ba and 2.0 Å for Sn", "hse06_gap_eV": 4.42, "r2scan_rvv10_gap_without_spin_orbit_coupling_eV": 3.47, "spin_orbit_coupling_included": true, "bare_ionisation_energy_eV": 4.86, "bare_electron_affinity_eV": 0.44}, "film": {"formula": "CoAl2O4", "space_group": "Fd-3m", "lattice_lengths_A": [8.068, 8.068, 8.068], "face": "(100)", "cells_in_the_ending": 1, "outer_planes_before_relaxing": "AlO₂, Co at 1.1 Å, Al₂O₄ at 2.1 Å (the cut goes through a plane of Al₂O₄, and leaves it partly filled, with AlO₂)", "on_the_relaxed_bare_face": "each element's outermost atom lies at a depth of 0.0 Å for O, 0.5 Å for Al and 1.0 Å for Co", "space_group_note": "The group is that without the spins. The cell was relaxed in a magnetic order of lower symmetry.", "note": "The lattice lengths are the unstrained crystal's, and the bare levels the strained film's.", "hse06_gap_eV": 5.09, "r2scan_rvv10_gap_without_spin_orbit_coupling_eV": 2.26, "spin_orbit_coupling_included": false, "bare_ionisation_energy_eV": 8.72, "bare_electron_affinity_eV": 3.63}, "fit": "1 cell of CoAl₂O₄(100) on 2 of Ba₂SnO₄(001), with [01-1] along [1-10], in 34.3 Å² and 105 atoms; the film is strained by +2.7% and +2.7% in the plane and −2.6% along its normal", "values": {"valence_offset_eV": -1.03, "conduction_offset_eV": -0.37, "work_of_separation_J_per_m2": 1.71, "shortest_distance_across_A": 1.76, "interface_dipole_eV": 2.83, "alignment": "staggered (type II), with the lower conduction edge in CoAl₂O₄ and the higher valence edge in Ba₂SnO₄"}, "standard_errors": {}, "definitions": {"valence_offset_eV": "The film's valence edge less the substrate's.", "conduction_offset_eV": "The film's conduction edge less the substrate's.", "work_of_separation_J_per_m2": "The energy to part the interface into two relaxed slabs, with the film still strained.", "shortest_distance_across_A": "The shortest distance between an atom of the substrate and one of the film.", "interface_dipole_eV": "How far joining raises the film's levels against the substrate's, from where a common vacuum level puts them."}, "search": ["the learned potential PET-MAD, with D3's dispersion, relaxed 32 placings of 2 pairs of endings, and has a work of separation of 1.77 J/m² for this one", "Ba₂SnO₄ ends, before relaxing and in one cell of its face, in BaO, SnO₂ at 2.1 Å", "CoAl₂O₄ ends, before relaxing and in one cell of its face, in AlO₂, Co at 1.1 Å, Al₂O₄ at 2.1 Å (the cut goes through a plane of Al₂O₄, and leaves it partly filled, with AlO₂)", "the potential has no spin, and was given Zn in place of Co"], "other_endings": ["in the same DFT with CoAl₂O₄ ending in another arrangement of the same planes, which ranks 0.09 J/m² behind: valence offset −0.32 eV, conduction offset +0.34 eV, dipole +2.73 eV and work of separation 1.58 J/m², with a bare ionisation energy of 7.92 eV for CoAl₂O₄ and Al–O nearest across (its joined cell's furthest atom, of Co, moved 0.61 Å)"], "bonding": "shortest distance across 1.76 Å (Al–O, the film's atom first); contacts within 1.17 times their covalent radii and 0.7 Å of both atoms' shortest: Al–O 2.9 per nm² at 1.76 Å, O–Ba 11.6 per nm² at 2.74–2.83 Å, Co–Ba 2.9 per nm² at 3.26 Å", "magnetism": ["bulk CoAl₂O₄ is antiferromagnetic, with 2.6 µB on Co, which came lowest from 2 collinear starts in VASP's r²SCAN before it was relaxed, by 16 meV for each magnetic atom; longer and non-collinear orders weren't tried, and the real crystal's may differ", "in our DFT code's spheres, which differ from VASP's, its magnetic atoms nearest the interface have 2.3 µB on Co, against 2.4 µB on Co at the bare face; inside the slab they have 2.4 µB on Co", "CoAl₂O₄'s cells are counted as magnetic ones, and its slab's moments needn't cancel", "with spins started as in the bulk, the joined cell has 3.0 µB, and its parts 3.0"], "moments_of_the_structures_atoms_bohr_magnetons": [-0.0, -0.0, 0.0, -0.0, -0.0, 0.0, 0.0, -0.0, 0.0, -0.0, -0.0, -0.0, -0.0, 0.0, -0.0, -0.0, 0.0, -0.0, 0.0, 0.0, 0.0, -0.0, 0.0, -0.0, 0.0, -0.0, -0.0, 0.0, -0.0, -0.0, 0.0, -0.0, -0.0, 0.0, 0.0, 0.0, 0.0, -0.0, 0.0, -0.0, -0.0, 0.0, 0.09, 0.07, 0.0, 2.34, -0.04, -0.06, -0.0, -0.0, 0.04, 0.04, -2.44, 0.05, 0.05, -0.0, -0.0, -0.06, -0.06, 2.43, -0.06, -0.06, 0.0, 0.0, 0.06, 0.06, -2.45, 0.06, 0.06, 0.0, 0.0, -0.05, -0.05, 2.45, -0.05, -0.05, 0.0, 0.0, 0.06, 0.06, -2.45, 0.06, 0.06, 0.0, 0.0, -0.05, -0.06, 2.43, -0.05, -0.05, 0.0, 0.0, 0.05, 0.05, -2.43, 0.04, 0.05, 0.0, 0.0, -0.04, -0.07, 2.32, 0.0, 0.08, 0.08], "structure": {"cell_A": [[4.144, 4.144, 0.0], [-4.144, 4.144, 0.0], [0.0, 0.0, 50.4]], "symbols": "O Ba Sn O O Ba O O Ba Sn O O Ba O O Ba Sn O O Ba O O Ba Sn O O Ba O O Ba Sn O O Ba O O Ba Sn O O Ba O O O Al Co O O Al Al O O Co O O Al Al O O Co O O Al Al O O Co O O Al Al O O Co O O Al Al O O Co O O Al Al O O Co O O Al Al O O Co O O Al Al O O Co Al O O", "substrate_atoms": 42, "positions_from_the_learned_potential_A": [[4.14, 4.15, 6.61], [-2.07, 6.22, 6.71], [4.14, 4.14, 8.65], [-2.07, 4.14, 8.65], [-0.0, 2.07, 8.65], [2.07, 2.07, 10.6], [-0.0, 0.0, 10.72], [2.07, 2.07, 13.22], [0.0, 0.0, 13.34], [2.07, 2.07, 15.29], [0.0, 2.07, 15.29], [-2.07, 4.14, 15.29], [4.14, 4.14, 17.23], [2.07, 2.07, 17.36], [0.08, 8.21, 19.89], [-2.05, 6.2, 20.0], [4.13, 4.16, 21.95], [-2.03, 4.14, 22.05], [0.02, 2.1, 21.77], [-2.06, 6.19, 23.99], [-0.19, 0.2, 23.91], [-0.0, 4.15, 6.61], [-2.07, 2.07, 6.71], [-0.0, 4.14, 8.65], [2.07, 4.14, 8.65], [-0.0, 6.22, 8.65], [2.07, 6.22, 10.6], [-0.0, 4.15, 10.72], [-2.07, 2.07, 13.22], [0.0, 4.14, 13.34], [-2.07, 2.07, 15.29], [0.0, 6.22, 15.29], [2.07, 4.14, 15.29], [-0.0, 4.14, 17.23], [-2.07, 2.07, 17.36], [-0.08, 4.23, 19.81], [2.05, 6.23, 19.99], [0.02, 4.13, 21.87], [2.04, 4.14, 21.78], [-0.0, 6.17, 22.05], [2.06, 6.22, 23.91], [0.28, 3.87, 24.15], [0.14, 0.19, 43.62], [1.47, 5.61, 43.79], [2.72, 4.67, 43.25], [1.07, 7.13, 42.81], [2.07, 3.88, 41.72], [0.29, 2.23, 41.53], [-2.03, 6.1, 41.4], [0.1, 4.05, 41.43], [-1.82, 4.18, 41.48], [-0.1, 5.97, 41.43], [-0.85, 1.0, 40.54], [-0.02, 4.2, 39.59], [-1.85, 5.97, 39.57], [0.09, 6.13, 39.56], [-1.97, 4.02, 39.57], [-3.91, 3.91, 39.48], [2.04, 6.24, 39.49], [1.13, 3.01, 38.53], [-2.1, 3.9, 37.68], [0.22, 6.26, 37.68], [2.17, 6.11, 37.59], [0.1, 8.19, 37.59], [2.3, 4.19, 37.51], [-0.02, 1.83, 37.51], [-0.94, 5.08, 36.61], [4.1, 4.17, 35.71], [-1.83, 1.85, 35.71], [0.1, 1.97, 35.63], [2.17, 4.04, 35.63], [0.25, 3.92, 35.54], [2.03, 2.09, 35.54], [1.14, 7.15, 34.65], [2.05, 3.9, 33.75], [0.22, 2.11, 33.75], [-1.97, 6.11, 33.66], [0.1, 4.04, 33.66], [-1.85, 4.19, 33.58], [-0.02, 5.97, 33.58], [3.21, 5.08, 32.68], [-0.04, 4.17, 31.79], [-1.83, 5.99, 31.78], [0.1, 6.11, 31.7], [-1.97, 4.04, 31.7], [-3.9, 3.92, 31.62], [2.03, 6.24, 31.62], [1.14, 3.0, 30.78], [-2.09, 3.91, 29.79], [0.22, 6.24, 29.79], [2.16, 6.13, 29.74], [0.11, 8.18, 29.76], [2.29, 4.19, 29.73], [-0.05, 1.85, 29.73], [-0.96, 5.1, 28.6], [4.07, 4.22, 27.89], [2.35, 5.93, 27.85], [0.15, 1.97, 27.92], [2.17, 3.99, 27.92], [0.3, 3.84, 27.46], [1.95, 2.18, 27.79], [1.08, 7.2, 26.81], [-0.26, 4.4, 25.74], [-1.91, 4.05, 25.78], [0.08, 6.06, 25.78]], "relaxed_positions_A": [[4.14, 4.15, 6.61], [-2.07, 6.22, 6.71], [4.14, 4.14, 8.65], [-2.07, 4.14, 8.65], [-0.0, 2.07, 8.65], [2.07, 2.07, 10.6], [-0.0, 0.0, 10.72], [2.07, 2.07, 13.22], [0.0, 0.0, 13.34], [2.07, 2.07, 15.29], [0.0, 2.07, 15.29], [-2.07, 4.14, 15.29], [4.14, 4.14, 17.23], [2.07, 2.07, 17.36], [0.08, 8.21, 19.9], [-2.05, 6.19, 19.99], [4.13, 4.16, 21.95], [-2.03, 4.14, 22.05], [0.01, 2.1, 21.78], [-2.05, 6.19, 23.95], [-0.19, 0.19, 23.91], [-0.0, 4.15, 6.61], [-2.07, 2.07, 6.71], [-0.0, 4.14, 8.65], [2.07, 4.14, 8.65], [-0.0, 6.22, 8.65], [2.07, 6.22, 10.6], [-0.0, 4.15, 10.72], [-2.07, 2.07, 13.22], [0.0, 4.14, 13.34], [-2.07, 2.07, 15.29], [0.0, 6.22, 15.29], [2.07, 4.14, 15.29], [0.0, 4.14, 17.23], [-2.07, 2.07, 17.36], [-0.08, 4.23, 19.82], [2.05, 6.23, 19.98], [0.02, 4.13, 21.87], [2.04, 4.14, 21.79], [0.0, 6.17, 22.05], [2.06, 6.22, 23.89], [0.27, 3.87, 24.14], [0.14, 0.19, 43.63], [1.47, 5.62, 43.8], [2.72, 4.68, 43.26], [1.06, 7.13, 42.82], [2.06, 3.88, 41.73], [0.28, 2.23, 41.55], [-2.04, 6.1, 41.41], [0.1, 4.06, 41.44], [-1.83, 4.19, 41.49], [-0.11, 5.97, 41.44], [-0.86, 1.0, 40.55], [-0.03, 4.2, 39.6], [-1.86, 5.97, 39.58], [0.09, 6.13, 39.57], [-1.98, 4.03, 39.58], [-3.92, 3.92, 39.49], [2.03, 6.24, 39.5], [1.12, 3.02, 38.54], [-2.1, 3.9, 37.69], [0.22, 6.26, 37.69], [2.17, 6.12, 37.6], [0.1, 8.19, 37.6], [2.29, 4.19, 37.52], [-0.03, 1.83, 37.52], [-0.94, 5.08, 36.62], [4.1, 4.17, 35.72], [-1.83, 1.85, 35.72], [0.09, 1.97, 35.64], [2.17, 4.05, 35.64], [0.24, 3.92, 35.55], [2.02, 2.1, 35.56], [1.13, 7.15, 34.66], [2.04, 3.9, 33.76], [0.22, 2.12, 33.76], [-1.98, 6.12, 33.68], [0.1, 4.05, 33.68], [-1.85, 4.19, 33.59], [-0.03, 5.97, 33.59], [3.2, 5.08, 32.69], [-0.05, 4.17, 31.8], [-1.83, 5.99, 31.8], [0.09, 6.12, 31.71], [-1.98, 4.05, 31.71], [-3.9, 3.92, 31.63], [2.02, 6.24, 31.63], [1.13, 3.01, 30.78], [-2.1, 3.92, 29.8], [0.22, 6.24, 29.8], [2.15, 6.14, 29.74], [0.11, 8.18, 29.77], [2.29, 4.21, 29.74], [-0.07, 1.86, 29.74], [-0.94, 5.08, 28.57], [4.06, 4.22, 27.9], [2.35, 5.93, 27.85], [0.14, 1.97, 27.93], [2.17, 3.99, 27.93], [0.31, 3.83, 27.45], [1.96, 2.18, 27.83], [1.08, 7.2, 26.84], [-0.26, 4.4, 25.73], [-1.91, 4.04, 25.79], [0.09, 6.06, 25.79]], "largest_force_eV_per_A": 0.056}, "notes_on_the_results": {"warnings": ["Alone, the slab of CoAl₂O₄ has states deep in its gap, as a face that isn't fully reconstructed does. Its bare levels, the dipole and the work may therefore be far from a real surface's, and so may the line-up where the crystals hardly bond."]}, "run_times": ["structure search with the learned potential PET-MAD and D3 (105 atoms): 227 s on 16 vCPUs (Intel Xeon).", "r²SCAN+rVV10 potentials and edges of a bulk crystal in our DFT code, 2 runs (7 to 14 atoms): 5 to 10 s each on 16 vCPUs (AMD EPYC).", "HSE06 band edges of a bulk crystal in our DFT code, 2 runs (7 to 14 atoms): 8 to 35 s each on 16 vCPUs (AMD EPYC, Intel Xeon).", "r²SCAN+rVV10 relaxation of a slab in our DFT code, 5 runs (42 to 105 atoms): 36 to 1,837 s each on 16 vCPUs (AMD EPYC, Intel Xeon).", "r²SCAN+rVV10 single point of a slab in our DFT code, 5 runs (42 to 105 atoms): 14 to 393 s each on 16 vCPUs (AMD EPYC, Intel Xeon)."]}